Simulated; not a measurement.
{"series": "Thermal ALD from Ru(chd)(CO)3 and O2 and then H2", "what_changes": "the film or its face", "about": "These values are gathered from the members' own records, and the series may have further members that aren't given here. A pair of members is compared in the methods that have both. The methods disagree on it if two put it in opposite orders, each by more than any stated margin, and it's otherwise too close to tell if one is within that margin. Signs are counted likewise. A percentage is null where the mean size is within the margin. Agreement between methods doesn't show that they're right.", "quantities": [{"quantity": "the lowest temperature at which the film grows, limited or not, in K", "methods_and_checks": ["Our own mean-field simulations of thermal ALD on one face of the film, every 25 °C from 50 to 650 °C, with rate constants from plane-wave DFT: rev-vdW-DF2's structures and vibrations, and each functional's single points. Doses are 10 Pa of the precursor for 2 s and 100 Pa of each co-reactant for 10 s. optB88-vdW is close kin to rev-vdW-DF2, and RPBE has no dispersion, which can give a molecule a false barrier to landing. The model has only the film's own surface and buries free carbon only where a quantity says so, so it can miss the decomposition that ends a real window. It assumes that by-products never return, so that an uphill cycle can run, that a dose of Si or B limits itself, and that just one layer of a compound film can react in a cycle, and mixes freely. It also assumes that H and a co-reactant's own species don't crowd the precursor's, though in DFT's layers they do. Many windows rest on that, so a note gives rev-vdW-DF2's value with shared crowding where it differs. Each cycle has its own list of steps, whose choice can change a carbon-bearing precursor's growth hundreds of times, and decide whether there is any. A full layer can jam, since a step's products need their whole size in it, which can give a false lack of growth. Growth can be very sensitive to those sizes: making one residue 7% smaller cut one cycle's a hundredfold, and giving fragments that differ only in H their own sizes, in place of one, moved some onsets by over 200 K, in several functionals alike. Growth counts as the film's where it's near its composition, the precursor doesn't go on depositing with its residues, and no one foreign solid stays favoured, with over one atom a nm² of its foreign elements on the face, through all the doses (in unlimited growth, the precursor's) of the last cycle, or of most of the last ones where they swing. One usually is after some dose, so a real film may be impure. Growth doesn't count as self-limited where a longer dose of the precursor, or of a co-reactant with Al or Zn, was found to raise the deposit steeply, to several layers. All four functionals put every checked deposition from a halide, a carbonyl or RuO4 too far uphill, by about half of its enthalpy's mean size, so a lack of growth, or etching, may be false even where they agree. This model missed our pass mark against published processes (70% of each outcome right, and temperatures within 50 K, better than guessing their median and 75% in order). So did an earlier version, whose cases guided its changes. It ran at its own doses, on flat faces, and is fitted to no case, but wasn't built blind to any. Growth counted, self-limited or not, at any temperature that the paper tried, unless one foreign solid stayed favoured. The figures are rev-vdW-DF2's. Its new cases are too few for a pass. Of 6 processes that grew the metal, it grew it in 3, but all of those are just old cases with one more dose. In 6 that grew an oxide or a nitride, it grew no metal, but nothing else either. For 7 precursors, its temperatures of decomposition were a mean 219 K from the published ones (42% of the absolute temperature; +162 K with its sign), or 120 K (23%; +40 K) if their carbon can become graphite, against 85 K for guessing their median. Many of the published ones are only upper bounds, and one is disputed. On the old cases, which are no test of the changes, it grew the metal in 19 of the 24 that did (RPBE in 4, and rev-vdW-DF2 in 2 if every adsorbate crowds every other), and wrongly in 3 of the 11 that didn't. It was off by 78 K (16%; +58 K) in 18 lowest reported temperatures of growth, against 47 K for guessing, and by 267 K (50%; +255 K) in 8 of decomposition, or 126 K (24%; +37 K) with graphite, against 86 K. Temperatures outside 50 to 650 °C count as those ends, and without graphite 9 of the 15 precursors didn't decompose below 650 °C. Most of the processes that grew the metal burn the ligands of Ru, Rh or Ir, and none confirms the model's growth from a chloride, or of a silicide or an aluminide. The model also missed our pass mark on published processes for Co, Cu, Ni, Pt, W and four nitrides, with no silicide or aluminide among them. They were listed beforehand, but the model was then changed after runs on closely related cycles, and a few weren't calculated. In rev-vdW-DF2 it grew the metal in 13 of 15 that did (7 if every adsorbate crowds every other, and 4 in RPBE), though two of those were only a Cu precursor's own decomposition. The count stayed at 13 until more of nitrogen's steps were added, which made it 14, but that came after these results had been seen, so the gain is no test. It grew the metal in just 2 of 12 more that had been set aside as poorer tests. It grew a conducting nitride in 2 of 10 that did, and only from 450 °C. Of 28 that gave an oxide, another nitride or nothing, it wrongly grew the conductor in 11 (4 with that crowding), and nothing in 14. With O₂ or O₃ as the only co-reactant, all 12 processes of Co, Cu, Ni and W really gave oxides, but it gave the metal in 7. It was off by a mean 122 K (23% of the absolute temperature; +89 K with its sign) in 11 lowest reported temperatures of growth, most of all on the nitrides, against 79 K for guessing their median. In 11 temperatures of decomposition, many only bounds and none on Cu or Ni, it was off by 264 K (51%; +264 K), or 135 K (26%; +84 K) with graphite, against 66 K. Those figures count as 650 °C the 2 that didn't grow below that, and the 7 that didn't decompose (1 with graphite)."], "members": [{"member": "Ru(0001)", "note": "With shared crowding, none. How much of it would form wasn't calculated. At 100 °C rev-vdW-DF2 favours solid C after Ru(chd)(CO)3, by 0.05 eV an atom; and RuO2 after O2, by 0.84 eV an atom; and RuO2 after H2, by 0.41 eV an atom. The model keeps such atoms on top, for another dose to remove, so a real film may be less pure, or that solid. The precursor's carbon has no sink in the model's main runs, so any that stays shuts the face, and limits the growth by assumption. A lack of deposition by the precursor alone, or a window's upper end, is therefore no sign that it's stable. In the other limit, if its carbon can also become graphite with no barrier, which may be too easy, the precursor alone first goes on depositing at 100 °C in rev-vdW-DF2. Only bare C atoms and chains become graphite, so any other fragments can jam the face, and delay that by over 100 K. RuO2 leaves as fast as its vapour pressure in the model allows at 500 °C in RPBE. That rate is an upper bound, and the pressure can be several powers of ten off, so any etching, onset or end of growth there is unsure.", "rev-vdW-DF2": 348.0, "optB88-vdW": 348.0}, {"member": "Ru(10-11)", "note": "Perhaps lower in rev-vdW-DF2, optB88-vdW and RPBE. With shared crowding, none. At 75 °C rev-vdW-DF2 favours solid RuO2 after O2, by 0.86 eV an atom. The model keeps such atoms on top, for another dose to remove, so a real film may be less pure, or that solid. As the precursor lands, a ligand already lets go of much of its hold on the metal, so its binding includes that, and its first barriers aren't those of the whole molecule. Whether a search finds such a form is partly chance, and can make similar precursors' binding differ by over 2 eV. The precursor's carbon has no sink in the model's main runs, so any that stays shuts the face, and limits the growth by assumption. A lack of deposition by the precursor alone, or a window's upper end, is therefore no sign that it's stable. In the other limit, if its carbon can also become graphite with no barrier, which may be too easy, the precursor alone first goes on depositing at 75 °C in rev-vdW-DF2. Only bare C atoms and chains become graphite, so any other fragments can jam the face, and delay that by over 100 K. RuO3 leaves as fast as its vapour pressure in the model allows at 625 to 650 °C in r²SCAN+rVV10. That rate is an upper bound, and the pressure can be several powers of ten off, so any etching, onset or end of growth there is unsure. Near or below the simulated amounts of O*, DFT's layers rebuild the face or react, so their saturation is unsure, and a real face may go on reacting.", "r²SCAN+rVV10": 348.0}, {"member": "Ru(10-15)", "note": "None up to 923 K in optB88-vdW. Perhaps lower in rev-vdW-DF2, r²SCAN+rVV10 and RPBE. With shared crowding, none. How much of it would form wasn't calculated. At 50 °C rev-vdW-DF2 favours solid C after Ru(chd)(CO)3, by 0.33 eV an atom; and RuO2 after O2, by 0.89 eV an atom. The model keeps such atoms on top, for another dose to remove, so a real film may be less pure, or that solid. In the model all sites are alike, and each fragment and top has the best place that was found, so on this face every site can act as the step's edge, and the terraces have no paths of their own. As the precursor lands, a ligand already lets go of much of its hold on the metal, so its binding includes that, and its first barriers aren't those of the whole molecule. Whether a search finds such a form is partly chance, and can make similar precursors' binding differ by over 2 eV. The precursor's carbon has no sink in the model's main runs, so any that stays shuts the face, and limits the growth by assumption. A lack of deposition by the precursor alone, or a window's upper end, is therefore no sign that it's stable. In the other limit, if its carbon can also become graphite with no barrier, which may be too easy, the precursor alone first goes on depositing at 50 °C in rev-vdW-DF2. Only bare C atoms and chains become graphite, so any other fragments can jam the face, and delay that by over 100 K. RuO2 or RuO3 leaves as fast as its vapour pressure in the model allows at 550 to 650 °C in rev-vdW-DF2; 600 to 650 °C in r²SCAN+rVV10; 525 to 650 °C in optB88-vdW; 400 to 575 °C in RPBE. That rate is an upper bound, and the pressure can be several powers of ten off, so any etching, onset or end of growth there is unsure. Near or below the simulated amounts of O*, DFT's layers rebuild the face or react, so their saturation is unsure, and a real face may go on reacting."}]}, {"quantity": "the lowest temperature at which the precursor by itself goes on depositing its metal, or a carbide, nitride, oxide or phosphide of it, in K", "methods_and_checks": ["Our own mean-field simulations of thermal ALD on one face of the film, every 25 °C from 50 to 650 °C, with rate constants from plane-wave DFT: rev-vdW-DF2's structures and vibrations, and each functional's single points. Doses are 10 Pa of the precursor for 2 s and 100 Pa of each co-reactant for 10 s. optB88-vdW is close kin to rev-vdW-DF2, and RPBE has no dispersion, which can give a molecule a false barrier to landing. The model has only the film's own surface and buries free carbon only where a quantity says so, so it can miss the decomposition that ends a real window. It assumes that by-products never return, so that an uphill cycle can run, that a dose of Si or B limits itself, and that just one layer of a compound film can react in a cycle, and mixes freely. It also assumes that H and a co-reactant's own species don't crowd the precursor's, though in DFT's layers they do. Many windows rest on that, so a note gives rev-vdW-DF2's value with shared crowding where it differs. Each cycle has its own list of steps, whose choice can change a carbon-bearing precursor's growth hundreds of times, and decide whether there is any. A full layer can jam, since a step's products need their whole size in it, which can give a false lack of growth. Growth can be very sensitive to those sizes: making one residue 7% smaller cut one cycle's a hundredfold, and giving fragments that differ only in H their own sizes, in place of one, moved some onsets by over 200 K, in several functionals alike. Growth counts as the film's where it's near its composition, the precursor doesn't go on depositing with its residues, and no one foreign solid stays favoured, with over one atom a nm² of its foreign elements on the face, through all the doses (in unlimited growth, the precursor's) of the last cycle, or of most of the last ones where they swing. One usually is after some dose, so a real film may be impure. Growth doesn't count as self-limited where a longer dose of the precursor, or of a co-reactant with Al or Zn, was found to raise the deposit steeply, to several layers. All four functionals put every checked deposition from a halide, a carbonyl or RuO4 too far uphill, by about half of its enthalpy's mean size, so a lack of growth, or etching, may be false even where they agree. This model missed our pass mark against published processes (70% of each outcome right, and temperatures within 50 K, better than guessing their median and 75% in order). So did an earlier version, whose cases guided its changes. It ran at its own doses, on flat faces, and is fitted to no case, but wasn't built blind to any. Growth counted, self-limited or not, at any temperature that the paper tried, unless one foreign solid stayed favoured. The figures are rev-vdW-DF2's. Its new cases are too few for a pass. Of 6 processes that grew the metal, it grew it in 3, but all of those are just old cases with one more dose. In 6 that grew an oxide or a nitride, it grew no metal, but nothing else either. For 7 precursors, its temperatures of decomposition were a mean 219 K from the published ones (42% of the absolute temperature; +162 K with its sign), or 120 K (23%; +40 K) if their carbon can become graphite, against 85 K for guessing their median. Many of the published ones are only upper bounds, and one is disputed. On the old cases, which are no test of the changes, it grew the metal in 19 of the 24 that did (RPBE in 4, and rev-vdW-DF2 in 2 if every adsorbate crowds every other), and wrongly in 3 of the 11 that didn't. It was off by 78 K (16%; +58 K) in 18 lowest reported temperatures of growth, against 47 K for guessing, and by 267 K (50%; +255 K) in 8 of decomposition, or 126 K (24%; +37 K) with graphite, against 86 K. Temperatures outside 50 to 650 °C count as those ends, and without graphite 9 of the 15 precursors didn't decompose below 650 °C. Most of the processes that grew the metal burn the ligands of Ru, Rh or Ir, and none confirms the model's growth from a chloride, or of a silicide or an aluminide. The model also missed our pass mark on published processes for Co, Cu, Ni, Pt, W and four nitrides, with no silicide or aluminide among them. They were listed beforehand, but the model was then changed after runs on closely related cycles, and a few weren't calculated. In rev-vdW-DF2 it grew the metal in 13 of 15 that did (7 if every adsorbate crowds every other, and 4 in RPBE), though two of those were only a Cu precursor's own decomposition. The count stayed at 13 until more of nitrogen's steps were added, which made it 14, but that came after these results had been seen, so the gain is no test. It grew the metal in just 2 of 12 more that had been set aside as poorer tests. It grew a conducting nitride in 2 of 10 that did, and only from 450 °C. Of 28 that gave an oxide, another nitride or nothing, it wrongly grew the conductor in 11 (4 with that crowding), and nothing in 14. With O₂ or O₃ as the only co-reactant, all 12 processes of Co, Cu, Ni and W really gave oxides, but it gave the metal in 7. It was off by a mean 122 K (23% of the absolute temperature; +89 K with its sign) in 11 lowest reported temperatures of growth, most of all on the nitrides, against 79 K for guessing their median. In 11 temperatures of decomposition, many only bounds and none on Cu or Ni, it was off by 264 K (51%; +264 K), or 135 K (26%; +84 K) with graphite, against 66 K. Those figures count as 650 °C the 2 that didn't grow below that, and the 7 that didn't decompose (1 with graphite)."], "members": [{"member": "Ru(0001)", "note": "The precursor's carbon has no sink in the model's main runs, so any that stays shuts the face, and limits the growth by assumption. A lack of deposition by the precursor alone, or a window's upper end, is therefore no sign that it's stable. In the other limit, if its carbon can also become graphite with no barrier, which may be too easy, the precursor alone first goes on depositing at 100 °C in rev-vdW-DF2. Only bare C atoms and chains become graphite, so any other fragments can jam the face, and delay that by over 100 K.", "optB88-vdW": 348.0}, {"member": "Ru(10-11)", "note": "Perhaps lower in RPBE. As the precursor lands, a ligand already lets go of much of its hold on the metal, so its binding includes that, and its first barriers aren't those of the whole molecule. Whether a search finds such a form is partly chance, and can make similar precursors' binding differ by over 2 eV. The precursor's carbon has no sink in the model's main runs, so any that stays shuts the face, and limits the growth by assumption. A lack of deposition by the precursor alone, or a window's upper end, is therefore no sign that it's stable. In the other limit, if its carbon can also become graphite with no barrier, which may be too easy, the precursor alone first goes on depositing at 75 °C in rev-vdW-DF2. Only bare C atoms and chains become graphite, so any other fragments can jam the face, and delay that by over 100 K. Near or below the simulated amounts of O*, DFT's layers rebuild the face or react, so their saturation is unsure, and a real face may go on reacting.", "rev-vdW-DF2": 348.0, "optB88-vdW": 348.0}, {"member": "Ru(10-15)", "note": "Perhaps lower in rev-vdW-DF2, optB88-vdW and RPBE. In the model all sites are alike, and each fragment and top has the best place that was found, so on this face every site can act as the step's edge, and the terraces have no paths of their own. As the precursor lands, a ligand already lets go of much of its hold on the metal, so its binding includes that, and its first barriers aren't those of the whole molecule. Whether a search finds such a form is partly chance, and can make similar precursors' binding differ by over 2 eV. The precursor's carbon has no sink in the model's main runs, so any that stays shuts the face, and limits the growth by assumption. A lack of deposition by the precursor alone, or a window's upper end, is therefore no sign that it's stable. In the other limit, if its carbon can also become graphite with no barrier, which may be too easy, the precursor alone first goes on depositing at 50 °C in rev-vdW-DF2. Only bare C atoms and chains become graphite, so any other fragments can jam the face, and delay that by over 100 K. Near or below the simulated amounts of O*, DFT's layers rebuild the face or react, so their saturation is unsure, and a real face may go on reacting.", "r²SCAN+rVV10": 348.0}]}, {"quantity": "the lowest temperature at which one dose of the precursor by itself leaves a C atom a nm² in broken ligands, in K", "methods_and_checks": ["Our own mean-field simulations of thermal ALD on one face of the film, every 25 °C from 50 to 650 °C, with rate constants from plane-wave DFT: rev-vdW-DF2's structures and vibrations, and each functional's single points. Doses are 10 Pa of the precursor for 2 s and 100 Pa of each co-reactant for 10 s. optB88-vdW is close kin to rev-vdW-DF2, and RPBE has no dispersion, which can give a molecule a false barrier to landing. The model has only the film's own surface and buries free carbon only where a quantity says so, so it can miss the decomposition that ends a real window. It assumes that by-products never return, so that an uphill cycle can run, that a dose of Si or B limits itself, and that just one layer of a compound film can react in a cycle, and mixes freely. It also assumes that H and a co-reactant's own species don't crowd the precursor's, though in DFT's layers they do. Many windows rest on that, so a note gives rev-vdW-DF2's value with shared crowding where it differs. Each cycle has its own list of steps, whose choice can change a carbon-bearing precursor's growth hundreds of times, and decide whether there is any. A full layer can jam, since a step's products need their whole size in it, which can give a false lack of growth. Growth can be very sensitive to those sizes: making one residue 7% smaller cut one cycle's a hundredfold, and giving fragments that differ only in H their own sizes, in place of one, moved some onsets by over 200 K, in several functionals alike. Growth counts as the film's where it's near its composition, the precursor doesn't go on depositing with its residues, and no one foreign solid stays favoured, with over one atom a nm² of its foreign elements on the face, through all the doses (in unlimited growth, the precursor's) of the last cycle, or of most of the last ones where they swing. One usually is after some dose, so a real film may be impure. Growth doesn't count as self-limited where a longer dose of the precursor, or of a co-reactant with Al or Zn, was found to raise the deposit steeply, to several layers. All four functionals put every checked deposition from a halide, a carbonyl or RuO4 too far uphill, by about half of its enthalpy's mean size, so a lack of growth, or etching, may be false even where they agree. This model missed our pass mark against published processes (70% of each outcome right, and temperatures within 50 K, better than guessing their median and 75% in order). So did an earlier version, whose cases guided its changes. It ran at its own doses, on flat faces, and is fitted to no case, but wasn't built blind to any. Growth counted, self-limited or not, at any temperature that the paper tried, unless one foreign solid stayed favoured. The figures are rev-vdW-DF2's. Its new cases are too few for a pass. Of 6 processes that grew the metal, it grew it in 3, but all of those are just old cases with one more dose. In 6 that grew an oxide or a nitride, it grew no metal, but nothing else either. For 7 precursors, its temperatures of decomposition were a mean 219 K from the published ones (42% of the absolute temperature; +162 K with its sign), or 120 K (23%; +40 K) if their carbon can become graphite, against 85 K for guessing their median. Many of the published ones are only upper bounds, and one is disputed. On the old cases, which are no test of the changes, it grew the metal in 19 of the 24 that did (RPBE in 4, and rev-vdW-DF2 in 2 if every adsorbate crowds every other), and wrongly in 3 of the 11 that didn't. It was off by 78 K (16%; +58 K) in 18 lowest reported temperatures of growth, against 47 K for guessing, and by 267 K (50%; +255 K) in 8 of decomposition, or 126 K (24%; +37 K) with graphite, against 86 K. Temperatures outside 50 to 650 °C count as those ends, and without graphite 9 of the 15 precursors didn't decompose below 650 °C. Most of the processes that grew the metal burn the ligands of Ru, Rh or Ir, and none confirms the model's growth from a chloride, or of a silicide or an aluminide. The model also missed our pass mark on published processes for Co, Cu, Ni, Pt, W and four nitrides, with no silicide or aluminide among them. They were listed beforehand, but the model was then changed after runs on closely related cycles, and a few weren't calculated. In rev-vdW-DF2 it grew the metal in 13 of 15 that did (7 if every adsorbate crowds every other, and 4 in RPBE), though two of those were only a Cu precursor's own decomposition. The count stayed at 13 until more of nitrogen's steps were added, which made it 14, but that came after these results had been seen, so the gain is no test. It grew the metal in just 2 of 12 more that had been set aside as poorer tests. It grew a conducting nitride in 2 of 10 that did, and only from 450 °C. Of 28 that gave an oxide, another nitride or nothing, it wrongly grew the conductor in 11 (4 with that crowding), and nothing in 14. With O₂ or O₃ as the only co-reactant, all 12 processes of Co, Cu, Ni and W really gave oxides, but it gave the metal in 7. It was off by a mean 122 K (23% of the absolute temperature; +89 K with its sign) in 11 lowest reported temperatures of growth, most of all on the nitrides, against 79 K for guessing their median. In 11 temperatures of decomposition, many only bounds and none on Cu or Ni, it was off by 264 K (51%; +264 K), or 135 K (26%; +84 K) with graphite, against 66 K. Those figures count as 650 °C the 2 that didn't grow below that, and the 7 that didn't decompose (1 with graphite)."], "members": [{"member": "Ru(0001)", "note": "With shared crowding, 623 K. The precursor's carbon has no sink in the model's main runs, so any that stays shuts the face, and limits the growth by assumption. A lack of deposition by the precursor alone, or a window's upper end, is therefore no sign that it's stable. In the other limit, if its carbon can also become graphite with no barrier, which may be too easy, the precursor alone first goes on depositing at 100 °C in rev-vdW-DF2. Only bare C atoms and chains become graphite, so any other fragments can jam the face, and delay that by over 100 K.", "rev-vdW-DF2": 598.0, "r²SCAN+rVV10": 623.0, "optB88-vdW": 573.0}, {"member": "Ru(10-11)", "note": "As the precursor lands, a ligand already lets go of much of its hold on the metal, so its binding includes that, and its first barriers aren't those of the whole molecule. Whether a search finds such a form is partly chance, and can make similar precursors' binding differ by over 2 eV. The precursor's carbon has no sink in the model's main runs, so any that stays shuts the face, and limits the growth by assumption. A lack of deposition by the precursor alone, or a window's upper end, is therefore no sign that it's stable. In the other limit, if its carbon can also become graphite with no barrier, which may be too easy, the precursor alone first goes on depositing at 75 °C in rev-vdW-DF2. Only bare C atoms and chains become graphite, so any other fragments can jam the face, and delay that by over 100 K. Near or below the simulated amounts of O*, DFT's layers rebuild the face or react, so their saturation is unsure, and a real face may go on reacting.", "rev-vdW-DF2": 598.0, "r²SCAN+rVV10": 623.0, "optB88-vdW": 623.0, "RPBE": 548.0}, {"member": "Ru(10-15)", "note": "In the model all sites are alike, and each fragment and top has the best place that was found, so on this face every site can act as the step's edge, and the terraces have no paths of their own. As the precursor lands, a ligand already lets go of much of its hold on the metal, so its binding includes that, and its first barriers aren't those of the whole molecule. Whether a search finds such a form is partly chance, and can make similar precursors' binding differ by over 2 eV. The precursor's carbon has no sink in the model's main runs, so any that stays shuts the face, and limits the growth by assumption. A lack of deposition by the precursor alone, or a window's upper end, is therefore no sign that it's stable. In the other limit, if its carbon can also become graphite with no barrier, which may be too easy, the precursor alone first goes on depositing at 50 °C in rev-vdW-DF2. Only bare C atoms and chains become graphite, so any other fragments can jam the face, and delay that by over 100 K. Near or below the simulated amounts of O*, DFT's layers rebuild the face or react, so their saturation is unsure, and a real face may go on reacting.", "rev-vdW-DF2": 348.0}]}, {"quantity": "the lowest temperature at which the precursor by itself goes on depositing if its carbon can also become graphite with no barrier, in K", "methods_and_checks": ["Our own mean-field simulations of thermal ALD on one face of the film, every 25 °C from 50 to 650 °C, with rate constants from plane-wave DFT: rev-vdW-DF2's structures and vibrations, and each functional's single points. Doses are 10 Pa of the precursor for 2 s and 100 Pa of each co-reactant for 10 s. optB88-vdW is close kin to rev-vdW-DF2, and RPBE has no dispersion, which can give a molecule a false barrier to landing. The model has only the film's own surface and buries free carbon only where a quantity says so, so it can miss the decomposition that ends a real window. It assumes that by-products never return, so that an uphill cycle can run, that a dose of Si or B limits itself, and that just one layer of a compound film can react in a cycle, and mixes freely. It also assumes that H and a co-reactant's own species don't crowd the precursor's, though in DFT's layers they do. Many windows rest on that, so a note gives rev-vdW-DF2's value with shared crowding where it differs. Each cycle has its own list of steps, whose choice can change a carbon-bearing precursor's growth hundreds of times, and decide whether there is any. A full layer can jam, since a step's products need their whole size in it, which can give a false lack of growth. Growth can be very sensitive to those sizes: making one residue 7% smaller cut one cycle's a hundredfold, and giving fragments that differ only in H their own sizes, in place of one, moved some onsets by over 200 K, in several functionals alike. Growth counts as the film's where it's near its composition, the precursor doesn't go on depositing with its residues, and no one foreign solid stays favoured, with over one atom a nm² of its foreign elements on the face, through all the doses (in unlimited growth, the precursor's) of the last cycle, or of most of the last ones where they swing. One usually is after some dose, so a real film may be impure. Growth doesn't count as self-limited where a longer dose of the precursor, or of a co-reactant with Al or Zn, was found to raise the deposit steeply, to several layers. All four functionals put every checked deposition from a halide, a carbonyl or RuO4 too far uphill, by about half of its enthalpy's mean size, so a lack of growth, or etching, may be false even where they agree. This model missed our pass mark against published processes (70% of each outcome right, and temperatures within 50 K, better than guessing their median and 75% in order). So did an earlier version, whose cases guided its changes. It ran at its own doses, on flat faces, and is fitted to no case, but wasn't built blind to any. Growth counted, self-limited or not, at any temperature that the paper tried, unless one foreign solid stayed favoured. The figures are rev-vdW-DF2's. Its new cases are too few for a pass. Of 6 processes that grew the metal, it grew it in 3, but all of those are just old cases with one more dose. In 6 that grew an oxide or a nitride, it grew no metal, but nothing else either. For 7 precursors, its temperatures of decomposition were a mean 219 K from the published ones (42% of the absolute temperature; +162 K with its sign), or 120 K (23%; +40 K) if their carbon can become graphite, against 85 K for guessing their median. Many of the published ones are only upper bounds, and one is disputed. On the old cases, which are no test of the changes, it grew the metal in 19 of the 24 that did (RPBE in 4, and rev-vdW-DF2 in 2 if every adsorbate crowds every other), and wrongly in 3 of the 11 that didn't. It was off by 78 K (16%; +58 K) in 18 lowest reported temperatures of growth, against 47 K for guessing, and by 267 K (50%; +255 K) in 8 of decomposition, or 126 K (24%; +37 K) with graphite, against 86 K. Temperatures outside 50 to 650 °C count as those ends, and without graphite 9 of the 15 precursors didn't decompose below 650 °C. Most of the processes that grew the metal burn the ligands of Ru, Rh or Ir, and none confirms the model's growth from a chloride, or of a silicide or an aluminide. The model also missed our pass mark on published processes for Co, Cu, Ni, Pt, W and four nitrides, with no silicide or aluminide among them. They were listed beforehand, but the model was then changed after runs on closely related cycles, and a few weren't calculated. In rev-vdW-DF2 it grew the metal in 13 of 15 that did (7 if every adsorbate crowds every other, and 4 in RPBE), though two of those were only a Cu precursor's own decomposition. The count stayed at 13 until more of nitrogen's steps were added, which made it 14, but that came after these results had been seen, so the gain is no test. It grew the metal in just 2 of 12 more that had been set aside as poorer tests. It grew a conducting nitride in 2 of 10 that did, and only from 450 °C. Of 28 that gave an oxide, another nitride or nothing, it wrongly grew the conductor in 11 (4 with that crowding), and nothing in 14. With O₂ or O₃ as the only co-reactant, all 12 processes of Co, Cu, Ni and W really gave oxides, but it gave the metal in 7. It was off by a mean 122 K (23% of the absolute temperature; +89 K with its sign) in 11 lowest reported temperatures of growth, most of all on the nitrides, against 79 K for guessing their median. In 11 temperatures of decomposition, many only bounds and none on Cu or Ni, it was off by 264 K (51%; +264 K), or 135 K (26%; +84 K) with graphite, against 66 K. Those figures count as 650 °C the 2 that didn't grow below that, and the 7 that didn't decompose (1 with graphite)."], "members": [{"member": "Ru(0001)", "note": "The precursor's carbon has no sink in the model's main runs, so any that stays shuts the face, and limits the growth by assumption. A lack of deposition by the precursor alone, or a window's upper end, is therefore no sign that it's stable. In the other limit, if its carbon can also become graphite with no barrier, which may be too easy, the precursor alone first goes on depositing at 100 °C in rev-vdW-DF2. Only bare C atoms and chains become graphite, so any other fragments can jam the face, and delay that by over 100 K.", "optB88-vdW": 348.0}, {"member": "Ru(10-11)", "note": "Perhaps lower in RPBE. As the precursor lands, a ligand already lets go of much of its hold on the metal, so its binding includes that, and its first barriers aren't those of the whole molecule. Whether a search finds such a form is partly chance, and can make similar precursors' binding differ by over 2 eV. The precursor's carbon has no sink in the model's main runs, so any that stays shuts the face, and limits the growth by assumption. A lack of deposition by the precursor alone, or a window's upper end, is therefore no sign that it's stable. In the other limit, if its carbon can also become graphite with no barrier, which may be too easy, the precursor alone first goes on depositing at 75 °C in rev-vdW-DF2. Only bare C atoms and chains become graphite, so any other fragments can jam the face, and delay that by over 100 K. Near or below the simulated amounts of O*, DFT's layers rebuild the face or react, so their saturation is unsure, and a real face may go on reacting.", "rev-vdW-DF2": 348.0, "optB88-vdW": 348.0}, {"member": "Ru(10-15)", "note": "Perhaps lower in rev-vdW-DF2, optB88-vdW and RPBE. In the model all sites are alike, and each fragment and top has the best place that was found, so on this face every site can act as the step's edge, and the terraces have no paths of their own. As the precursor lands, a ligand already lets go of much of its hold on the metal, so its binding includes that, and its first barriers aren't those of the whole molecule. Whether a search finds such a form is partly chance, and can make similar precursors' binding differ by over 2 eV. The precursor's carbon has no sink in the model's main runs, so any that stays shuts the face, and limits the growth by assumption. A lack of deposition by the precursor alone, or a window's upper end, is therefore no sign that it's stable. In the other limit, if its carbon can also become graphite with no barrier, which may be too easy, the precursor alone first goes on depositing at 50 °C in rev-vdW-DF2. Only bare C atoms and chains become graphite, so any other fragments can jam the face, and delay that by over 100 K. Near or below the simulated amounts of O*, DFT's layers rebuild the face or react, so their saturation is unsure, and a real face may go on reacting.", "r²SCAN+rVV10": 348.0}]}, {"quantity": "the width of the film's window of self-limited growth up to 400 °C, in K (25 for each temperature in it)", "methods_and_checks": ["Our own mean-field simulations of thermal ALD on one face of the film, every 25 °C from 50 to 650 °C, with rate constants from plane-wave DFT: rev-vdW-DF2's structures and vibrations, and each functional's single points. Doses are 10 Pa of the precursor for 2 s and 100 Pa of each co-reactant for 10 s. optB88-vdW is close kin to rev-vdW-DF2, and RPBE has no dispersion, which can give a molecule a false barrier to landing. The model has only the film's own surface and buries free carbon only where a quantity says so, so it can miss the decomposition that ends a real window. It assumes that by-products never return, so that an uphill cycle can run, that a dose of Si or B limits itself, and that just one layer of a compound film can react in a cycle, and mixes freely. It also assumes that H and a co-reactant's own species don't crowd the precursor's, though in DFT's layers they do. Many windows rest on that, so a note gives rev-vdW-DF2's value with shared crowding where it differs. Each cycle has its own list of steps, whose choice can change a carbon-bearing precursor's growth hundreds of times, and decide whether there is any. A full layer can jam, since a step's products need their whole size in it, which can give a false lack of growth. Growth can be very sensitive to those sizes: making one residue 7% smaller cut one cycle's a hundredfold, and giving fragments that differ only in H their own sizes, in place of one, moved some onsets by over 200 K, in several functionals alike. Growth counts as the film's where it's near its composition, the precursor doesn't go on depositing with its residues, and no one foreign solid stays favoured, with over one atom a nm² of its foreign elements on the face, through all the doses (in unlimited growth, the precursor's) of the last cycle, or of most of the last ones where they swing. One usually is after some dose, so a real film may be impure. Growth doesn't count as self-limited where a longer dose of the precursor, or of a co-reactant with Al or Zn, was found to raise the deposit steeply, to several layers. All four functionals put every checked deposition from a halide, a carbonyl or RuO4 too far uphill, by about half of its enthalpy's mean size, so a lack of growth, or etching, may be false even where they agree. This model missed our pass mark against published processes (70% of each outcome right, and temperatures within 50 K, better than guessing their median and 75% in order). So did an earlier version, whose cases guided its changes. It ran at its own doses, on flat faces, and is fitted to no case, but wasn't built blind to any. Growth counted, self-limited or not, at any temperature that the paper tried, unless one foreign solid stayed favoured. The figures are rev-vdW-DF2's. Its new cases are too few for a pass. Of 6 processes that grew the metal, it grew it in 3, but all of those are just old cases with one more dose. In 6 that grew an oxide or a nitride, it grew no metal, but nothing else either. For 7 precursors, its temperatures of decomposition were a mean 219 K from the published ones (42% of the absolute temperature; +162 K with its sign), or 120 K (23%; +40 K) if their carbon can become graphite, against 85 K for guessing their median. Many of the published ones are only upper bounds, and one is disputed. On the old cases, which are no test of the changes, it grew the metal in 19 of the 24 that did (RPBE in 4, and rev-vdW-DF2 in 2 if every adsorbate crowds every other), and wrongly in 3 of the 11 that didn't. It was off by 78 K (16%; +58 K) in 18 lowest reported temperatures of growth, against 47 K for guessing, and by 267 K (50%; +255 K) in 8 of decomposition, or 126 K (24%; +37 K) with graphite, against 86 K. Temperatures outside 50 to 650 °C count as those ends, and without graphite 9 of the 15 precursors didn't decompose below 650 °C. Most of the processes that grew the metal burn the ligands of Ru, Rh or Ir, and none confirms the model's growth from a chloride, or of a silicide or an aluminide. The model also missed our pass mark on published processes for Co, Cu, Ni, Pt, W and four nitrides, with no silicide or aluminide among them. They were listed beforehand, but the model was then changed after runs on closely related cycles, and a few weren't calculated. In rev-vdW-DF2 it grew the metal in 13 of 15 that did (7 if every adsorbate crowds every other, and 4 in RPBE), though two of those were only a Cu precursor's own decomposition. The count stayed at 13 until more of nitrogen's steps were added, which made it 14, but that came after these results had been seen, so the gain is no test. It grew the metal in just 2 of 12 more that had been set aside as poorer tests. It grew a conducting nitride in 2 of 10 that did, and only from 450 °C. Of 28 that gave an oxide, another nitride or nothing, it wrongly grew the conductor in 11 (4 with that crowding), and nothing in 14. With O₂ or O₃ as the only co-reactant, all 12 processes of Co, Cu, Ni and W really gave oxides, but it gave the metal in 7. It was off by a mean 122 K (23% of the absolute temperature; +89 K with its sign) in 11 lowest reported temperatures of growth, most of all on the nitrides, against 79 K for guessing their median. In 11 temperatures of decomposition, many only bounds and none on Cu or Ni, it was off by 264 K (51%; +264 K), or 135 K (26%; +84 K) with graphite, against 66 K. Those figures count as 650 °C the 2 that didn't grow below that, and the 7 that didn't decompose (1 with graphite)."], "members": [{"member": "Ru(0001)", "note": "With shared crowding, 0 K. At 100 °C rev-vdW-DF2 favours solid C after Ru(chd)(CO)3, by 0.05 eV an atom; and RuO2 after O2, by 0.84 eV an atom; and RuO2 after H2, by 0.41 eV an atom. The model keeps such atoms on top, for another dose to remove, so a real film may be less pure, or that solid. The precursor's carbon has no sink in the model's main runs, so any that stays shuts the face, and limits the growth by assumption. A lack of deposition by the precursor alone, or a window's upper end, is therefore no sign that it's stable. In the other limit, if its carbon can also become graphite with no barrier, which may be too easy, the precursor alone first goes on depositing at 100 °C in rev-vdW-DF2. Only bare C atoms and chains become graphite, so any other fragments can jam the face, and delay that by over 100 K. RuO2 leaves as fast as its vapour pressure in the model allows at 500 °C in RPBE. That rate is an upper bound, and the pressure can be several powers of ten off, so any etching, onset or end of growth there is unsure."}, {"member": "Ru(10-11)", "note": "With shared crowding, 0 K. At 75 °C rev-vdW-DF2 favours solid RuO2 after O2, by 0.86 eV an atom. The model keeps such atoms on top, for another dose to remove, so a real film may be less pure, or that solid. As the precursor lands, a ligand already lets go of much of its hold on the metal, so its binding includes that, and its first barriers aren't those of the whole molecule. Whether a search finds such a form is partly chance, and can make similar precursors' binding differ by over 2 eV. The precursor's carbon has no sink in the model's main runs, so any that stays shuts the face, and limits the growth by assumption. A lack of deposition by the precursor alone, or a window's upper end, is therefore no sign that it's stable. In the other limit, if its carbon can also become graphite with no barrier, which may be too easy, the precursor alone first goes on depositing at 75 °C in rev-vdW-DF2. Only bare C atoms and chains become graphite, so any other fragments can jam the face, and delay that by over 100 K. RuO3 leaves as fast as its vapour pressure in the model allows at 625 to 650 °C in r²SCAN+rVV10. That rate is an upper bound, and the pressure can be several powers of ten off, so any etching, onset or end of growth there is unsure. Near or below the simulated amounts of O*, DFT's layers rebuild the face or react, so their saturation is unsure, and a real face may go on reacting."}, {"member": "Ru(10-15)", "note": "With shared crowding, 0 K. At 50 °C rev-vdW-DF2 favours solid C after Ru(chd)(CO)3, by 0.33 eV an atom; and RuO2 after O2, by 0.89 eV an atom. The model keeps such atoms on top, for another dose to remove, so a real film may be less pure, or that solid. In the model all sites are alike, and each fragment and top has the best place that was found, so on this face every site can act as the step's edge, and the terraces have no paths of their own. As the precursor lands, a ligand already lets go of much of its hold on the metal, so its binding includes that, and its first barriers aren't those of the whole molecule. Whether a search finds such a form is partly chance, and can make similar precursors' binding differ by over 2 eV. The precursor's carbon has no sink in the model's main runs, so any that stays shuts the face, and limits the growth by assumption. A lack of deposition by the precursor alone, or a window's upper end, is therefore no sign that it's stable. In the other limit, if its carbon can also become graphite with no barrier, which may be too easy, the precursor alone first goes on depositing at 50 °C in rev-vdW-DF2. Only bare C atoms and chains become graphite, so any other fragments can jam the face, and delay that by over 100 K. RuO2 or RuO3 leaves as fast as its vapour pressure in the model allows at 550 to 650 °C in rev-vdW-DF2; 600 to 650 °C in r²SCAN+rVV10; 525 to 650 °C in optB88-vdW; 400 to 575 °C in RPBE. That rate is an upper bound, and the pressure can be several powers of ten off, so any etching, onset or end of growth there is unsure. Near or below the simulated amounts of O*, DFT's layers rebuild the face or react, so their saturation is unsure, and a real face may go on reacting.", "optB88-vdW": 0.0}]}]}